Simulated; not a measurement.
{"material": "I-42d AgAlSe₂(101) on Pa-3 RuSe₂(100)", "family": "junctions of semiconductors and insulators", "design": {"substrate": "RuSe2", "film": "AgAlSe2", "fit": 1}, "method": "One abrupt interface between two stoichiometric slabs in vacuum, at 0 K, with the film strained to the substrate. Indices are on the axes of each space group's standard setting. Each crystal was relaxed beforehand in r²SCAN+rVV10 in VASP. The learned potential PET-MAD ranked its faces and endings, and with D3 chose the arrangement, and but for magnetic metals and some other magnets set the film's thinning and inner displacements and each slab's far face, which DFT holds as they are. r²SCAN+rVV10 in our DFT code (PAW, 480 eV, dipole correction) relaxed up to 6 Å on each side of the interface, and the same atoms of each slab alone, for up to three pairs of endings. The values are those of the pair with the highest work of separation less the cost of its two cuts, which is the potential's less what the bare slabs gain in DFT. Band edges are those of the unstrained bulk crystals in HSE06, plus any spin–orbit shift from r²SCAN in VASP, lined up by the atoms' potentials in each slab's middle, and followed to the interface along any field there.", "check_against_measurements": {"summary": "The valence offsets were compared with published measurements on 103 pairs, whatever face was measured, and the conduction offsets on 40, many of them derived from measured gaps. They were 0.91 and 0.93 eV off (root mean square). Half of the valence offsets were within 0.38 eV, but 19 missed by over 1 eV, and the worst by 3.9 eV. Sorted afterwards, those with a face that is said to be made neutral by a partly filled plane, or with a warning of a field, did no better than predicting no change, and those with a gap of over 6 eV were about 1.2 eV off. The work and the dipole are unchecked. About a fifth of the library was added after this comparison: most of its magnets, ordered alloys and semimetals, every crystal of over 24 atoms, and those with Pr, Nd or a noble gas.", "properties": {"valence offset": {"bar": "missed, with a mean error in a change of 0.92 eV, against a bar of 0.35 and 1.76 for predicting no change", "least_change_taken_as_resolved": "0.95 eV"}, "conduction offset": {"bar": "missed, with a mean error in a change of 0.70 eV, against a bar of 0.35 and 1.42 for predicting no change", "least_change_taken_as_resolved": "0.95 eV"}}}, "known_limit": "Our DFT code often warns that a k-mesh, which is shifted off Γ, lacks the crystal's symmetry. For 107 bulk crystals with that warning, the HSE06 gaps were within 0.1 eV of VASP's. Its effect on the slabs is untested.", "warnings": ["Nothing tests how far the two crystals would react in time, or whether this interface could be grown. Other faces, endings or oxygen contents can give very different values."], "caution": "Some of these results are doubtful; see the notes after them.", "substrate": {"formula": "RuSe2", "space_group": "Pa-3", "lattice_lengths_A": [5.957, 5.957, 5.957], "face": "(100)", "cells_in_the_ending": 1, "outer_planes_before_relaxing": "Se₂, Ru₂ at 0.7 Å, Se₂ at 1.4 Å, Se₂ at 3.0 Å", "on_the_relaxed_bare_face": "each element's outermost atom lies at a depth of 0.0 Å for Se and 0.8 Å for Ru", "hse06_gap_eV": 1.23, "r2scan_rvv10_gap_without_spin_orbit_coupling_eV": 0.47, "spin_orbit_coupling_included": true, "bare_ionisation_energy_eV": 5.94, "bare_electron_affinity_eV": 4.71}, "film": {"formula": "AgAlSe2", "space_group": "I-42d", "lattice_lengths_A": [5.976, 5.976, 10.875], "face": "(101)", "cells_in_the_ending": 1, "outer_planes_before_relaxing": "Ag, Se at 0.7 Å, Ag at 1.3 Å, Se at 2.2 Å", "on_the_relaxed_bare_face": "each element's outermost atom lies at a depth of 0.0 Å for Se, 0.6 Å for Ag and 2.2 Å for Al", "note": "The lattice lengths are the unstrained crystal's, and the bare levels the strained film's.", "hse06_gap_eV": 2.31, "r2scan_rvv10_gap_without_spin_orbit_coupling_eV": 1.78, "spin_orbit_coupling_included": true, "bare_ionisation_energy_eV": 6.12, "bare_electron_affinity_eV": 3.81}, "fit": "2 cells of AgAlSe₂(101) on 2 of RuSe₂(100), with [010] along [010], in 71.0 Å² and 160 atoms; the film is strained by −0.3% and −4.0% in the plane and +2.1% along its normal", "values": {"valence_offset_eV": -0.07, "conduction_offset_eV": 1.02, "work_of_separation_J_per_m2": 0.59, "shortest_distance_across_A": 2.58, "interface_dipole_eV": 0.12, "alignment": "between types I and II, as the two valence edges are nearly level"}, "standard_errors": {}, "definitions": {"valence_offset_eV": "The film's valence edge less the substrate's.", "conduction_offset_eV": "The film's conduction edge less the substrate's.", "work_of_separation_J_per_m2": "The energy to part the interface into two relaxed slabs, with the film still strained.", "shortest_distance_across_A": "The shortest distance between an atom of the substrate and one of the film.", "interface_dipole_eV": "How far joining raises the film's levels against the substrate's, from where a common vacuum level puts them."}, "search": ["the learned potential PET-MAD, with D3's dispersion, relaxed 32 placings of 2 pairs of endings, and has a work of separation of 0.60 J/m² for this one", "RuSe₂ ends, before relaxing and in one cell of its face, in Se₂, Ru₂ at 0.7 Å, Se₂ at 1.4 Å, Se₂ at 3.0 Å", "AgAlSe₂ ends, before relaxing and in one cell of its face, in Ag, Se at 0.7 Å, Ag at 1.3 Å, Se at 2.2 Å"], "other_endings": ["in the same DFT with AgAlSe₂ ending in Se, Al at 0.5 Å, Se at 1.1 Å, Al at 1.8 Å, which ranks 0.02 J/m² behind: valence offset +0.09 eV, conduction offset +1.18 eV, dipole +0.49 eV and work of separation 0.57 J/m², with a bare ionisation energy of 6.34 eV for AgAlSe₂ and Al–Ru nearest across (its joined cell's furthest atom, of Se, moved 1.17 Å; less sure, for next to no gap in the joined cell)"], "bonding": "shortest distance across 2.58 Å (Se–Ru, the film's atom first); contacts within 1.17 times their covalent radii and 0.7 Å of both atoms' shortest: Se–Ru 1.4 per nm² at 2.58 Å, Ag–Se 4.2 per nm² at 2.62–2.80 Å", "structure": {"cell_A": [[5.957, 0.0, 0.0], [0.0, 11.914, 0.0], [0.0, 0.0, 57.6]], "symbols": "Se Se Ru Ru Se Se Se Se Ru Ru Se Se Se Se Ru Ru Se Se Se Se Ru Ru Se Se Se Se Ru Ru Se Se Se Se Ru Ru Se Se Se Se Ru Ru Se Se Se Se Ru Ru Se Se Se Se Ru Ru Se Se Se Se Ru Ru Se Se Se Se Ru Ru Se Se Se Se Ru Ru Se Se Se Se Ru Ru Se Se Se Se Ru Ru Se Se Se Se Ru Ru Se Se Se Se Ru Ru Se Se Se Al Se Al Se Ag Se Ag Se Al Se Al Se Ag Se Ag Se Al Se Al Se Ag Se Ag Se Al Se Al Se Ag Se Ag Se Al Se Al Se Ag Se Ag Se Al Se Al Se Ag Se Ag Se Al Se Al Se Ag Se Ag Se Al Se Al Se Ag Se Ag", "substrate_atoms": 96, "positions_from_the_learned_potential_A": [[3.71, 3.69, 6.8], [5.23, 0.7, 6.81], [5.89, 2.89, 7.62], [3.05, 11.82, 7.63], [2.26, 2.22, 8.14], [0.72, 5.19, 8.14], [3.7, 5.23, 9.77], [5.24, 2.26, 9.77], [0.0, 0.01, 10.47], [2.98, 2.98, 10.46], [2.25, 0.73, 11.18], [0.73, 3.71, 11.18], [3.69, 3.69, 12.74], [5.24, 0.71, 12.74], [0.0, 2.98, 13.45], [2.98, 0.0, 13.45], [2.26, 2.26, 14.16], [0.71, 5.24, 14.16], [3.69, 5.24, 15.71], [5.24, 2.26, 15.71], [0.0, 0.0, 16.43], [2.98, 2.98, 16.43], [2.26, 0.71, 17.14], [0.71, 3.69, 17.14], [3.69, 3.69, 18.69], [5.24, 0.71, 18.69], [0.0, 2.98, 19.41], [2.98, 0.0, 19.41], [2.26, 2.26, 20.12], [0.71, 5.24, 20.12], [3.69, 5.24, 21.67], [5.24, 2.26, 21.67], [0.0, 0.0, 22.39], [2.98, 2.98, 22.39], [2.26, 0.71, 23.1], [0.71, 3.69, 23.1], [3.7, 3.7, 24.65], [5.25, 0.72, 24.67], [0.01, 2.98, 25.38], [2.99, 0.0, 25.38], [2.27, 2.26, 26.09], [0.7, 5.25, 26.07], [3.66, 5.23, 27.66], [5.25, 2.21, 27.69], [0.04, 11.81, 28.34], [2.94, 2.92, 28.26], [2.28, 0.71, 29.02], [0.72, 3.69, 29.02], [3.71, 9.64, 6.8], [5.23, 6.66, 6.81], [5.89, 8.84, 7.62], [3.05, 5.87, 7.63], [2.26, 8.17, 8.14], [0.72, 11.15, 8.14], [3.7, 11.19, 9.77], [5.24, 8.21, 9.77], [0.0, 5.96, 10.47], [2.98, 8.94, 10.46], [2.25, 6.69, 11.18], [0.73, 9.67, 11.18], [3.69, 9.65, 12.74], [5.24, 6.67, 12.74], [0.0, 8.94, 13.45], [2.98, 5.96, 13.45], [2.26, 8.22, 14.16], [0.71, 11.2, 14.16], [3.69, 11.2, 15.71], [5.24, 8.22, 15.71], [0.0, 5.96, 16.43], [2.98, 8.94, 16.43], [2.26, 6.67, 17.14], [0.71, 9.65, 17.14], [3.69, 9.65, 18.69], [5.24, 6.67, 18.69], [0.0, 8.94, 19.41], [2.98, 5.96, 19.41], [2.26, 8.22, 20.12], [0.71, 11.2, 20.12], [3.69, 11.2, 21.67], [5.24, 8.22, 21.67], [0.0, 5.96, 22.39], [2.98, 8.94, 22.39], [2.26, 6.67, 23.1], [0.71, 9.65, 23.1], [3.7, 9.67, 24.65], [5.23, 6.69, 24.64], [0.0, 8.94, 25.37], [2.97, 5.96, 25.36], [2.25, 8.22, 26.05], [0.72, 11.2, 26.1], [3.72, 11.15, 27.7], [5.21, 8.16, 27.67], [0.01, 5.89, 28.24], [2.91, 8.86, 28.21], [2.18, 6.71, 28.99], [0.74, 9.58, 29.05], [4.0, 0.98, 50.8], [5.02, 11.16, 49.71], [3.98, 9.1, 49.96], [5.4, 7.4, 49.12], [1.07, 11.42, 48.55], [2.65, 9.4, 47.73], [0.66, 7.8, 47.07], [5.47, 0.02, 46.51], [3.91, 10.0, 45.52], [5.4, 8.22, 45.08], [1.1, 0.42, 44.39], [2.43, 10.49, 43.72], [0.92, 8.71, 43.28], [5.47, 0.85, 42.34], [3.66, 10.95, 41.72], [5.47, 9.15, 41.11], [0.93, 1.28, 40.17], [2.42, 11.41, 39.73], [1.1, 9.57, 39.05], [2.43, 7.73, 38.37], [3.9, 11.91, 37.93], [5.47, 10.0, 36.99], [3.66, 8.19, 36.38], [2.18, 0.16, 35.95], [0.82, 10.26, 34.64], [2.43, 8.51, 34.31], [3.92, 0.71, 33.98], [5.18, 10.9, 32.94], [3.83, 8.99, 32.38], [2.84, 1.17, 31.55], [5.64, 0.18, 30.9], [1.85, 10.43, 31.39], [1.02, 6.94, 50.8], [2.04, 5.21, 49.71], [1.0, 3.14, 49.96], [2.43, 1.44, 49.12], [4.05, 5.47, 48.55], [5.63, 3.45, 47.73], [3.64, 1.84, 47.07], [2.49, 5.98, 46.51], [0.93, 4.04, 45.52], [2.42, 2.26, 45.08], [4.08, 6.38, 44.39], [5.4, 4.54, 43.72], [3.9, 2.76, 43.28], [2.49, 6.8, 42.34], [0.68, 4.99, 41.72], [2.5, 3.19, 41.11], [3.91, 7.24, 40.17], [5.4, 5.45, 39.73], [4.08, 3.61, 39.05], [5.4, 1.77, 38.37], [0.92, 5.95, 37.93], [2.49, 4.04, 36.99], [0.68, 2.23, 36.38], [5.61, 6.49, 35.7], [4.02, 4.49, 34.95], [5.34, 2.59, 34.44], [1.12, 6.69, 33.5], [2.53, 4.78, 33.13], [1.16, 2.87, 32.91], [5.32, 6.7, 31.51], [3.66, 4.8, 31.07], [5.16, 2.76, 31.15]], "relaxed_positions_A": [[3.71, 3.69, 6.8], [5.23, 0.7, 6.81], [5.89, 2.89, 7.62], [3.05, 11.82, 7.63], [2.26, 2.22, 8.14], [0.72, 5.19, 8.14], [3.7, 5.23, 9.77], [5.24, 2.26, 9.77], [0.0, 0.01, 10.47], [2.98, 2.98, 10.46], [2.25, 0.73, 11.18], [0.73, 3.71, 11.18], [3.69, 3.69, 12.74], [5.24, 0.71, 12.74], [0.0, 2.98, 13.45], [2.98, 0.0, 13.45], [2.26, 2.26, 14.16], [0.71, 5.24, 14.16], [3.69, 5.24, 15.71], [5.24, 2.26, 15.71], [0.0, 0.0, 16.43], [2.98, 2.98, 16.43], [2.26, 0.71, 17.14], [0.71, 3.69, 17.14], [3.69, 3.69, 18.69], [5.24, 0.71, 18.69], [0.0, 2.98, 19.41], [2.98, 0.0, 19.41], [2.26, 2.26, 20.12], [0.71, 5.24, 20.12], [3.69, 5.24, 21.67], [5.24, 2.26, 21.67], [0.0, 0.0, 22.39], [2.98, 2.98, 22.39], [2.26, 0.71, 23.1], [0.71, 3.69, 23.1], [3.7, 3.69, 24.65], [5.25, 0.71, 24.65], [0.01, 2.97, 25.37], [3.0, -0.0, 25.37], [2.28, 2.25, 26.08], [0.71, 5.23, 26.06], [3.67, 5.21, 27.63], [5.26, 2.22, 27.66], [0.06, 11.81, 28.31], [2.96, 2.94, 28.26], [2.29, 0.72, 29.0], [0.75, 3.71, 29.0], [3.71, 9.64, 6.8], [5.23, 6.66, 6.81], [5.89, 8.84, 7.62], [3.05, 5.87, 7.63], [2.26, 8.17, 8.14], [0.72, 11.15, 8.14], [3.7, 11.19, 9.77], [5.24, 8.21, 9.77], [0.0, 5.96, 10.47], [2.98, 8.94, 10.46], [2.25, 6.69, 11.18], [0.73, 9.67, 11.18], [3.69, 9.65, 12.74], [5.24, 6.67, 12.74], [0.0, 8.94, 13.45], [2.98, 5.96, 13.45], [2.26, 8.22, 14.16], [0.71, 11.2, 14.16], [3.69, 11.2, 15.71], [5.24, 8.22, 15.71], [0.0, 5.96, 16.43], [2.98, 8.94, 16.43], [2.26, 6.67, 17.14], [0.71, 9.65, 17.14], [3.69, 9.65, 18.69], [5.24, 6.67, 18.69], [0.0, 8.94, 19.41], [2.98, 5.96, 19.41], [2.26, 8.22, 20.12], [0.71, 11.2, 20.12], [3.69, 11.2, 21.67], [5.24, 8.22, 21.67], [0.0, 5.96, 22.39], [2.98, 8.94, 22.39], [2.26, 6.67, 23.1], [0.71, 9.65, 23.1], [3.7, 9.65, 24.63], [5.23, 6.67, 24.63], [-0.0, 8.93, 25.36], [2.97, 5.95, 25.36], [2.25, 8.21, 26.04], [0.73, 11.2, 26.08], [3.74, 11.15, 27.66], [5.2, 8.15, 27.62], [0.0, 5.89, 28.22], [2.92, 8.86, 28.19], [2.15, 6.74, 28.97], [0.75, 9.6, 29.01], [3.94, 0.96, 50.76], [4.96, 11.14, 49.67], [3.93, 9.08, 49.92], [5.35, 7.38, 49.09], [1.01, 11.4, 48.51], [2.6, 9.38, 47.69], [0.6, 7.77, 47.03], [5.41, -0.0, 46.47], [3.85, 9.98, 45.48], [5.35, 8.19, 45.04], [1.04, 0.4, 44.36], [2.37, 10.47, 43.68], [0.87, 8.69, 43.24], [5.42, 0.82, 42.3], [3.6, 10.93, 41.69], [5.42, 9.12, 41.07], [0.87, 1.26, 40.14], [2.37, 11.39, 39.7], [1.04, 9.55, 39.01], [2.37, 7.71, 38.34], [3.85, 11.89, 37.9], [5.42, 9.98, 36.96], [3.6, 8.17, 36.34], [2.14, 0.14, 35.9], [0.76, 10.23, 34.6], [2.38, 8.51, 34.27], [3.88, 0.69, 33.94], [5.13, 10.89, 32.86], [3.77, 8.98, 32.34], [2.72, 1.19, 31.54], [5.57, 0.16, 30.83], [1.78, 10.45, 31.41], [0.97, 6.92, 50.76], [1.98, 5.19, 49.67], [0.95, 3.12, 49.92], [2.37, 1.42, 49.09], [3.99, 5.44, 48.51], [5.58, 3.43, 47.69], [3.58, 1.82, 47.03], [2.44, 5.95, 46.47], [0.87, 4.02, 45.48], [2.37, 2.24, 45.04], [4.02, 6.36, 44.36], [5.35, 4.52, 43.68], [3.85, 2.74, 43.24], [2.44, 6.78, 42.3], [0.62, 4.97, 41.69], [2.44, 3.17, 41.07], [3.85, 7.21, 40.14], [5.35, 5.43, 39.7], [4.02, 3.59, 39.01], [5.35, 1.75, 38.34], [0.87, 5.93, 37.9], [2.44, 4.02, 36.96], [0.62, 2.21, 36.34], [5.58, 6.47, 35.64], [3.95, 4.48, 34.89], [5.27, 2.57, 34.41], [1.09, 6.67, 33.45], [2.47, 4.74, 33.04], [1.05, 2.88, 32.84], [5.24, 6.65, 31.51], [3.59, 4.76, 30.95], [5.05, 2.72, 31.03]], "largest_force_eV_per_A": 0.048}, "notes_on_the_results": {"warnings": ["The joined cell has rearranged, moving an atom of Ag in AgAlSe₂ by 1.5 Å, and another search could end elsewhere."]}, "run_times": ["structure search with the learned potential PET-MAD and D3 (160 atoms): 210 s on 16 vCPUs (AMD EPYC).", "r²SCAN+rVV10 potentials and edges of a bulk crystal in our DFT code, 2 runs (8 to 12 atoms): 6 s each on 16 vCPUs (AMD EPYC).", "HSE06 band edges of a bulk crystal in our DFT code, 2 runs (8 to 12 atoms): 9 to 13 s each on 16 vCPUs (AMD EPYC).", "r²SCAN+rVV10 relaxation of a slab in our DFT code, 5 runs (64 to 160 atoms): 84 to 1,835 s each on 16 vCPUs (Intel Xeon).", "r²SCAN+rVV10 single point of a slab in our DFT code, 5 runs (64 to 160 atoms): 33 to 373 s each on 16 vCPUs (AMD EPYC, Intel Xeon)."]}